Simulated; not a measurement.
{"formula": "YSiBO5", "space_group": "P3_1", "property": "phonon spectrum", "method": {"name": "harmonic phonons by finite displacements in r²SCAN", "program": "The DFT code for the forces and phonopy 4.13 for the interpolation, with our own scripts for the force constants and sums", "known_error": "In our tests of r²SCAN on insulators without moments, the highest optical frequency at Γ, without any longitudinal shift, was typically 1.3% from the measured one (91 crystals) and the entropy at 298 K 1.2% (62), with nine in ten within about 6 and 4%, but one soft polar mode was 30% too low."}, "notes": ["The force constants are from frozen waves at 4 distinct wavevectors, on a superlattice that is at least 13 Å across.", "The LO–TO splitting is from Born charges and ε∞ found by perturbation theory with r²SCAN.", "The optical frequencies at Γ are without the shift of the longitudinal modes.", "The sums over the modes are given whether or not the crystal survives to each temperature, and leave out anharmonicity and thermal expansion.", "An instability between the calculated wavevectors could be missed, as could a weak one to a uniform strain.", "The Debye temperature is that of a Debye spectrum with the same mean frequency, and can lie far from the usual one, which rests on the sound waves.", "The dispersion's lines are in the reciprocal axes of the conventional cell, and run from Γ up to the wave that doubles the primitive cell. A point with * is interpolated, which is least sure for the lowest branches, and can make a real mode imaginary. At ζ = 0 the longitudinal modes have their shift for that direction.", "The remaining notes are on the crystal's structure and ground state.", "The gap in r²SCAN is typically 20 to 30% too narrow, by our tests."], "caution": "The crystal's structure or ground state is in some doubt; see the notes after the results.", "values": {"has_imaginary_modes": false, "highest_frequency_cm-1": 1185, "optical_frequencies_at_gamma_cm-1": [87, 108, 108, 125, 125, 145, 162, 176, 179, 179, 197, 211, 211, 226, 226, 230, 266, 266, 287, 307, 308, 308, 328, 328, 348, 371, 371, 389, 411, 414, 414, 447, 447, 469, 490, 490, 495, 535, 545, 545, 573, 573, 618, 655, 655, 689, 745, 745, 832, 832, 853, 864, 882, 882, 920, 939, 939, 967, 992, 992, 1010, 1040, 1044, 1044, 1048, 1059, 1059, 1165, 1165], "highest_longitudinal_frequency_at_gamma_cm-1": 1170, "frequencies_at_zone_boundary_cm-1": {"A": [83, 89, 89, 99, 135, 142, 142, 158, 158, 187, 187, 188, 206, 206, 206, 228, 228, 228, 240, 276, 276, 279, 297, 297, 309, 309, 353, 360, 360, 382, 399, 399, 411, 417, 419, 419, 469, 470, 470, 529, 529, 560, 560, 572, 610, 627, 627, 666, 680, 680, 792, 842, 845, 845, 870, 870, 896, 926, 926, 941, 985, 985, 1008, 1014, 1014, 1033, 1066, 1066, 1095, 1109, 1184, 1184], "M": [85, 87, 106, 111, 123, 138, 145, 149, 156, 166, 175, 182, 188, 197, 209, 214, 219, 226, 239, 250, 268, 276, 281, 296, 313, 315, 335, 347, 364, 371, 386, 400, 417, 432, 453, 463, 479, 495, 506, 514, 529, 533, 543, 576, 579, 611, 653, 658, 690, 745, 754, 828, 841, 843, 864, 896, 913, 921, 939, 943, 986, 993, 1001, 1016, 1034, 1040, 1050, 1065, 1077, 1122, 1157, 1161], "L": [90, 106, 118, 127, 132, 140, 156, 157, 161, 171, 184, 188, 194, 206, 209, 225, 230, 237, 242, 264, 272, 282, 292, 310, 312, 324, 341, 351, 362, 376, 395, 402, 413, 418, 428, 432, 459, 479, 481, 534, 538, 548, 555, 562, 608, 619, 622, 661, 674, 678, 792, 839, 843, 850, 876, 878, 914, 924, 928, 940, 975, 986, 1009, 1014, 1021, 1044, 1053, 1062, 1097, 1144, 1146, 1167]}, "dispersion_cm-1": {"(ζ, 0, 0)": {"ζ = 0": [0, 0, 0, 87, 108, 108, 125, 126, 145, 162, 176, 179, 180, 197, 211, 216, 226, 231, 264, 266, 285, 287, 307, 308, 309, 328, 330, 348, 371, 378, 389, 411, 414, 414, 447, 465, 469, 490, 495, 499, 535, 545, 546, 573, 578, 618, 655, 659, 689, 745, 757, 832, 834, 853, 864, 882, 918, 920, 939, 967, 982, 992, 998, 1010, 1040, 1044, 1048, 1051, 1059, 1131, 1165, 1167], "ζ = 1/4*": [57, 64, 95, 108, 111, 117, 129, 138, 154, 173, 175, 182, 187, 195, 201, 210, 219, 228, 251, 262, 273, 286, 293, 306, 308, 320, 332, 347, 370, 375, 386, 403, 417, 426, 456, 458, 474, 490, 502, 508, 534, 539, 543, 574, 580, 614, 655, 659, 690, 744, 756, 830, 835, 849, 864, 889, 915, 921, 938, 959, 983, 994, 997, 1014, 1034, 1043, 1050, 1058, 1070, 1127, 1161, 1164], "ζ = 1/2": [85, 87, 106, 111, 123, 138, 145, 149, 156, 166, 175, 182, 188, 197, 209, 214, 219, 226, 239, 250, 268, 276, 281, 296, 313, 315, 335, 347, 364, 371, 386, 400, 417, 432, 453, 463, 479, 495, 506, 514, 529, 533, 543, 576, 579, 611, 653, 658, 690, 745, 754, 828, 841, 843, 864, 896, 913, 921, 939, 943, 986, 993, 1001, 1016, 1034, 1040, 1050, 1065, 1077, 1122, 1157, 1161]}, "(ζ, ζ, 0)": {"ζ = 0": [0, 0, 0, 87, 108, 108, 125, 126, 145, 162, 176, 179, 180, 197, 211, 216, 226, 231, 264, 266, 285, 287, 307, 308, 309, 328, 330, 348, 371, 378, 389, 411, 414, 414, 447, 465, 469, 490, 495, 499, 535, 545, 546, 573, 578, 618, 655, 659, 689, 745, 757, 832, 834, 853, 864, 882, 918, 920, 939, 967, 982, 992, 998, 1010, 1040, 1044, 1048, 1051, 1059, 1131, 1165, 1167], "ζ = 1/3*": [87, 93, 97, 114, 124, 128, 138, 147, 150, 164, 180, 185, 198, 200, 203, 220, 221, 229, 248, 252, 257, 277, 281, 284, 312, 328, 329, 350, 362, 374, 383, 406, 407, 439, 458, 459, 486, 486, 507, 518, 529, 530, 542, 576, 579, 609, 653, 657, 691, 743, 755, 835, 837, 842, 865, 901, 907, 922, 936, 939, 991, 992, 1001, 1019, 1035, 1038, 1047, 1067, 1102, 1103, 1156, 1159], "ζ = 1/2": [85, 87, 106, 111, 123, 138, 145, 149, 156, 166, 175, 182, 188, 197, 209, 214, 219, 226, 239, 250, 268, 276, 281, 296, 313, 315, 335, 347, 364, 371, 386, 400, 417, 432, 453, 463, 479, 495, 506, 514, 529, 533, 543, 576, 579, 611, 653, 658, 690, 745, 754, 828, 841, 843, 864, 896, 913, 921, 939, 943, 986, 993, 1001, 1016, 1034, 1040, 1050, 1065, 1077, 1122, 1157, 1161]}, "(0, 0, ζ)": {"ζ = 0": [0, 0, 0, 96, 108, 108, 125, 125, 145, 162, 179, 179, 196, 211, 211, 226, 226, 230, 266, 266, 266, 287, 307, 308, 308, 328, 328, 351, 371, 371, 394, 414, 414, 415, 447, 447, 469, 490, 490, 499, 545, 545, 559, 573, 573, 622, 655, 655, 690, 745, 745, 832, 832, 862, 874, 882, 882, 922, 939, 939, 968, 992, 992, 1022, 1044, 1044, 1046, 1059, 1059, 1165, 1165, 1170], "ζ = 1/4*": [52, 54, 95, 106, 111, 124, 128, 147, 150, 168, 179, 182, 206, 215, 221, 227, 228, 228, 247, 250, 274, 290, 297, 301, 316, 316, 343, 347, 368, 383, 392, 408, 410, 410, 423, 458, 468, 476, 492, 511, 527, 546, 566, 568, 599, 615, 650, 662, 687, 696, 782, 834, 837, 861, 866, 875, 891, 924, 933, 941, 978, 984, 1003, 1010, 1035, 1038, 1058, 1062, 1074, 1136, 1175, 1183], "ζ = 1/2": [83, 89, 89, 99, 135, 142, 142, 158, 158, 187, 187, 188, 206, 206, 206, 228, 228, 228, 240, 276, 276, 279, 297, 297, 309, 309, 353, 360, 360, 382, 399, 399, 411, 417, 419, 419, 469, 470, 470, 529, 529, 560, 560, 572, 610, 627, 627, 666, 680, 680, 792, 842, 845, 845, 870, 870, 896, 926, 926, 941, 985, 985, 1008, 1014, 1014, 1033, 1066, 1066, 1095, 1109, 1184, 1184]}}, "density_of_states": {"bin_width_cm-1": 100, "percent_of_modes": [3, 16, 14, 11, 10, 8, 7, 2, 7, 9, 9, 4]}, "mean_frequency_cm-1": 537, "mean_frequency_by_element_cm-1": {"Y": 168, "Si": 601, "B": 853, "O": 535}, "debye_temperature_of_the_mean_frequency_K": 1031, "widest_gap_cm-1": 32, "branch_groups": [{"branches": 48, "range_cm-1": [0, 666], "kinetic_energy_percent": {"O": 66, "Y": 19, "Si": 12}}, {"branches": 3, "range_cm-1": [674, 796], "kinetic_energy_percent": {"O": 69, "B": 26}}, {"branches": 21, "range_cm-1": [828, 1185], "kinetic_energy_percent": {"O": 54, "B": 30, "Si": 16}}], "zero_point_energy_meV_per_atom": 99.9, "vibrational_free_energy_meV_per_atom": {"50 K": 100, "100 K": 99, "200 K": 93, "298 K": 82, "600 K": 17, "1000 K": -118}, "vibrational_entropy_J_per_K_mol_atoms": {"50 K": 0.6, "100 K": 2.9, "200 K": 8.5, "298 K": 13.8, "600 K": 26.6, "1000 K": 38.0}, "isochoric_heat_capacity_J_per_K_mol_atoms": {"50 K": 1.7, "100 K": 5.4, "200 K": 11.1, "298 K": 15.1, "600 K": 21.1, "1000 K": 23.4}, "isochoric_specific_heat_at_298_K_J_per_g_K": 0.582, "mean_on_site_force_constant_N_per_m": {"Y": 188, "Si": 766, "B": 512, "O": 355}, "rms_displacement_along_one_axis_at_298_K_Å": {"Y": 0.069, "Si": 0.058, "B": 0.065, "O": 0.079}, "rms_displacement_along_one_axis_at_0_K_Å": {"Y": 0.036, "Si": 0.039, "B": 0.049, "O": 0.054}, "rms_displacement_by_axis_at_298_K_Å": {"Y": {"c": 0.078, "perpendicular to c": 0.064}, "Si": {"c": 0.056, "perpendicular to c": 0.059}, "B": {"c": 0.063, "perpendicular to c": 0.066}, "O": {"c": 0.076, "perpendicular to c": 0.081}}}, "structure": {"cell": {"a": 6.661, "c": 6.535}, "sites": [["Y", "3a", 0.0011, 0.4217, 0], ["Si", "3a", 0.001, 0.4265, 0.4972], ["B", "3a", 0.1183, 0.1005, 0.3655], ["O", "3a", 0.0749, 0.0149, 0.5719], ["O", "3a", 0.1424, 0.3376, 0.3482], ["O", "3a", 0.1501, 0.613, 0.67], ["O", "3a", 0.359, 0.1615, 0.3066], ["O", "3a", 0.5189, 0.3803, 0.6622]], "relaxed_in": "r²SCAN", "starting_structure": "a guess, made by putting other elements into another crystal's structure, and relaxing or resizing it with learned potentials"}, "ground_state": {"method": "r²SCAN", "program": "dft", "energy_above_hull_meV_per_atom": 18, "magnetic_order": "none"}, "notes_on_the_results": {"notes": ["The zone's boundary is listed only where a wave doubles the cell. The softest mode there has 46% of its kinetic energy on Y, 40% on O and 11% on Si, and moves the atoms mostly perpendicular to c. O moves furthest.", "The remaining notes are on the crystal's structure and ground state.", "Learned potentials relaxed some other structures of this formula and put them higher, and DFT didn't calculate them, so one may still be lower."]}, "run_times": {"this_property": ["r²SCAN single point, 49 runs (24 atoms, 48 k-points): 17 to 31 s each on 4 vCPUs (Intel Xeon), summing to 19 min.", "r²SCAN single point, 168 runs (48 atoms, 24 k-points): 13 to 34 s each on 16 vCPUs (Intel Xeon), summing to 59 min.", "r²SCAN DFPT permittivity and Born charges with their ground state (24 atoms, 4×4×4 k-mesh, further k-points of its own for the field's response): 29 s on 16 vCPUs (Intel Xeon).", "phonopy, phonon spectrum and thermal properties from given force constants (24 atoms): 15 s on 4 vCPUs (AMD EPYC).", "phonopy, phonon density of states from given force constants (24 atoms): 7 s on 4 vCPUs (AMD EPYC).", "phonopy, phonon dispersion from given force constants (24 atoms): 2 s on 4 vCPUs (AMD EPYC).", "Together these used 17 vCPU-hours."]}}